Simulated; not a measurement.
{"film": "amorphous In–Ga–Zn oxide (In:Ga:Zn = 5:1:6)", "defect": "one F in place of an O", "series": "F atoms in place of O in amorphous In–Ga–Zn oxide (In:Ga:Zn = 5:1:6), from site to site", "method": "Plane-wave PAW DFT in our DFT code, at the one k-point (¼, ¼, ¼) and at the film's own fixed lattice. r²SCAN found the structures, with the middle of a smooth cutoff at 330 eV in the searches and then at 540 eV. HSE06, DD-PBE0 and HISS are single points at those structures, at 510 eV. DD-PBE0 has 1/ε∞ = 0.256 of exact exchange, by the film's calculated ε∞, and HISS is a double range-separated hybrid. An even number of electrons was relaxed without spin, and then tested for a lower magnetic state in r²SCAN, but not in the hybrids. \"HSE06, relaxed\" is no single point, but has each structure converged again in HSE06. At each charge DFT relaxed starting structures about the site. Where a first round of those gave a form of the wanted sort, with an even number of electrons, a learned potential proposed more. The lowest form of that sort was taken, which needn't be the lowest in the cell. Where hops were searched, it then settled, step by step, into any lower minimum that it reaches with its charge kept, either over less than 0.2 eV or, if that minimum is no hop away, by a way no higher than its lowest hop. The film wasn't annealed about it. At +1 it's the ion F⁻ at the chosen O's site, or within 2.5 Å of it. At −1, r²SCAN searched for a form that traps two further electrons on metals, of which one lies within 4.2 Å of that site or of the ion. Where there is none, or the level (+1/−1) lies over the conduction edge, it's a shallow donor as far as this search shows, and any such trap is at most metastable. Its starts had the ion at or beside its site, so that form and level are for an ion that has had no time to diffuse away. Parting into a neutral vacancy and a distant ion is often lower, and is estimated apart, where both were calculated. That adds the vacancy's formation energy to that of the added ion that is its cell's lowest in r²SCAN, with no interaction or barrier. Charge 0 wasn't searched, since all three traps of one electron that we tested gave it to the band in a larger cell. A hop moves the defect by over 1.5 Å, or changes which anions are bonded to each other. It keeps its charge all the way, and in r²SCAN has a barrier back of at least 0.15 eV. Ways on which the charge leaves for a band weren't aimed at, and don't count. A move of under 2.5 Å counts only if the ion both loses a metal and gains one. Changing places with an O was hardly searched. A hop may only cross the void that it's in, and leaving that can take several times as much, so the lowest doesn't show how mobile it is. Its hops were aimed at places between the film's atoms. Most leave its own site vacant, though an O may move in. Those by way of a second vacancy, which may be far lower, weren't searched. A hop's barrier is r²SCAN's highest saddle over the start, with no zero-point energy or correction for images. Where it has several, those within 0.1 eV of that one were tested too, and some lower ones, as where its prefactor is large. Its rate adds the waiting time over any of them that lengthens the wait by a quarter or more in some method. An untested one may still be the slowest. A rate is along that one way, and counts no time in any minimum but the start. A hop's end may fall further. A single hop may be undone, so these aren't the activation energies of diffusion. Climbing-image nudged elastic bands (NEBs) ran towards the likeliest neighbouring minima. A saddle was sought at each hump, and any that converged was relaxed down both sides, until saddles, or NEBs with no hump, joined the two ends, or a few rounds had run. The lowest hops found are given, with each sort of end in turn. Rates are from harmonic transition-state theory with quantum modes and no thermal expansion, times Skodje and Truhlar's tunnelling factor for a parabolic barrier. A prefactor is one saddle's rate divided by exp(−barrier/kT), so it includes the zero-point energy, which the barrier leaves out. Every method's rate has r²SCAN's prefactor, in which any other mode within 15 cm⁻¹ of zero counts as 15. The modes are the whole cell's, at the lower cutoff. Structures and charges are r²SCAN's. A way that was still unjoined after a few rounds of NEBs was dropped, unless those put it under every joined hop, in which case more were run. In, Ga and Zn count as bonded to O, F or N within 2.65, 2.35 and 2.5 Å, and to Cl within 0.35 more. Two anions are bonded within 2.1 Å, or 2.3 with Cl. A metal's count of O leaves out an added O₂. Its bond to O is broken or made if it passes that length by 0.15 Å on both sides.", "film's_making": "The film is modelled by 7 cubic, periodic and stoichiometric cells of 162 atoms, with no surface and no hydrogen of their own. A learned potential cooled each from a melt, at 10 K/ps from 1,900 to 700 K, at no pressure. 1 more of this film's cells was dropped for beginning to crystallise. r²SCAN relaxed the cells to zero pressure, though a cube keeps a shear stress of about 1 GPa, and aged them: it put a vacancy (neutral, and +2) or a proton at each O, or a hydride beside each metal atom, relaxed, undid that and relaxed again, and kept any form that was over 0.04 eV lower with no O–O or metal–metal bond. A wider search can still find lower ones. A sputtered or ALD film isn't made so, and its structure may differ.", "known_errors": "At 14 sites of seven such defects in two compositions, r²SCAN's search was repeated with about twice the starts and paths. Two, of F and Cl in an O's place, found lower starts and hadn't ended. Of the others' 14 lowest barriers, eight stayed within 0.05 eV, and six fell, by 3 to 23%, so a lower hop is often missed. Converged again in cells four times as large, in r²SCAN at the lower cutoff, 13 barriers moved by 0.06 eV (root mean square; 4% of their mean), and one of them by about 20%. Another, which moves 26 atoms, didn't converge there. At the same structures, 94 r²SCAN barriers, none of them O₂'s, differed in VASP by 0.05 eV (root mean square; 4% of their mean), and the oxide ion's by 9%. Against the RPA at the same structures, 131 barriers of F, Cl, N₂ and the oxide ion differed by 8% in r²SCAN, 4% in HSE06, 5% in DD-PBE0 and 14% in HISS (root mean squares, over their mean of 1.3 eV). These defects' prefactors weren't tested, and nor was the harmonic approximation.", "lab_check": "We know of no measured barrier or rate that is surely this defect's, so these values are unchecked.", "cell": {"atoms": "In30 Ga6 Zn36 O90", "side_Å": 12.73, "film's_density_g/cm³": 6.14}, "site": "cell 7, site 101 (In2Zn2), an O that was chosen at random, apart from its cell's others", "charges": [{"charge": "+1", "start": {"it_is": "a fluoride ion", "its_anions": [{"atom": "F", "its_metals_(and_how_many_O_each_has)": "In at 2.10 Å (4 O), In at 2.20 Å (4 O), Zn at 2.34 Å (4 O)", "Bader_charge_e": -0.8}]}, "search": "18 relaxations at neighbouring places, 23 NEBs and 14 saddles, some of which may be the same", "hops": [{"hop": "F moves to another place", "its_move_Å": 4.0, "its_metals": {"kept": "In", "lost": "InZn", "gained": "GaZn"}, "from_its_site_at_the_start_and_the_end_Å": [0.3, 3.9], "an_O_ends_within_1_Å_of_where_it_was": false, "saddles_on_the_way": 2, "film's_change": {"furthest_move": "F by 4.00 Å", "move_over_0.5_Å": "1 F, 2 In and 1 O", "bonds_broken": "2 In–O", "bonds_made": "2 In–O and 1 Zn–O"}, "saddle": {"its_unstable_mode_moves_most": "F", "its_anions": [{"atom": "F", "its_metals_(and_how_many_O_each_has)": "Zn at 2.09 Å (4 O), In at 2.10 Å (4 O)", "Bader_charge_e": -0.8}], "atoms_within_3.5_Å_of_the_moving_F_xyz": "F 0.00 0.00 0.00; Zn 0.90 1.24 1.43; In 1.35 -1.60 -0.19; O 2.38 -0.03 0.70; O -2.34 0.23 -0.82; O -0.87 2.07 1.41; O 0.15 -1.91 -1.87; Ga -1.36 1.31 -1.91; Zn -2.38 0.99 0.94; In -2.02 -1.87 -1.44; O -2.17 -2.19 0.66; O -0.60 2.89 -1.46; Zn 2.88 1.64 -0.36; O -0.35 0.59 -3.27; O 0.61 -3.20 1.01; Ga 0.81 -0.78 -3.23", "imaginary_wavenumber_cm⁻¹": 120}, "end": {"it_is": "a fluoride ion", "its_anions": [{"atom": "F", "its_metals_(and_how_many_O_each_has)": "Zn at 2.04 Å (4 O), Ga at 2.12 Å (4 O), In at 2.32 Å (4 O)", "Bader_charge_e": -0.8}]}, "end_over_the_start_eV": {"r²SCAN": 0.9, "HSE06": 0.88, "DD-PBE0": 0.88, "HISS": 0.89, "HSE06, relaxed": 0.88}, "barrier_eV": {"r²SCAN": 2.05, "HSE06": 2.02, "DD-PBE0": 2.02, "HISS": 2.01, "HSE06, relaxed": 2.02}, "barrier's_range_across_methods": {"eV": 0.03, "percent_of_their_mean": 2}, "zero-point_change_eV": 0.02, "rates": {"100 °C": {"prefactor_THz": 2.8, "log10_of_the_rate_per_second": {"r²SCAN": -15.2, "HSE06": -14.8, "DD-PBE0": -14.8, "HISS": -14.8, "HSE06, relaxed": -14.8}, "range_in_decades": 0.5}, "250 °C": {"prefactor_THz": 3.3, "log10_of_the_rate_per_second": {"r²SCAN": -7.2, "HSE06": -6.9, "DD-PBE0": -6.9, "HISS": -6.9, "HSE06, relaxed": -6.9}, "range_in_decades": 0.3}, "400 °C": {"prefactor_THz": 3.5, "log10_of_the_rate_per_second": {"r²SCAN": -2.8, "HSE06": -2.5, "DD-PBE0": -2.6, "HISS": -2.5, "HSE06, relaxed": -2.6}, "range_in_decades": 0.3}}}], "barriers_of_the_other_hops_that_were_found,_in_r²SCAN_at_the_lower_cutoff_eV": [2.23, 2.77]}], "note_on_the_runs": "A run of rough relaxations has up to four, with the time of all and the steps of the longest.", "run_times": ["rough r²SCAN relaxations of a search, in our DFT code, 5 runs (162 atoms): 652 to 1,461 s each on 4 vCPUs (AMD EPYC, Intel Xeon).", "rough r²SCAN bands, with their saddles and descents, in our DFT code, 23 runs (162 atoms): 201 to 5,978 s each on 4 vCPUs (AMD EPYC, Intel Xeon).", "r²SCAN saddle search and single point, in our DFT code (162 atoms): 596 s on 8 vCPUs (Intel Xeon).", "single points in HSE06, DD-PBE0, HISS, with the search for lower states, in our DFT code, 2 runs (162 atoms): 38 to 59 s each on one H100.", "HSE06 saddle search and single point, in our DFT code (162 atoms): 32 s on one H100.", "r²SCAN relaxation and single point, in our DFT code (162 atoms): 302 s on 8 vCPUs (Intel Xeon).", "HSE06 relaxation and single point, in our DFT code (162 atoms): 21 s on one H100.", "the whole cell's rough r²SCAN force constants, by finite differences, in our DFT code, 2 runs (162 atoms): 206 to 210 s each on one H100."]}